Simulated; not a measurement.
{"formula": "BaBi(BF4)F6", "space_group": "Pnma", "property": "effective masses", "method": {"name": "r²SCAN without spin–orbit coupling or phonons, as the bare bands' conductivity masses, averaged over each edge's carriers at 300 K", "program": "The DFT code and BoltzTraP2 26.3.1", "known_error": "We have no test on bands as narrow as its holes', whose masses depend strongly on the functional, and whose real carriers often hop as small polarons, while in our tests the electrons' masses of 12 semiconductors were 8% off HSE06's."}, "notes": ["A carrier's mass is the harmonic mean over directions.", "The distance to the next band is the least at one k-point, among the states within 0.1 eV of the edge.", "A density-of-states mass gives the effective density of states at 300 K, and can lie under the conductivity mass where a band isn't parabolic.", "Spin–orbit coupling on its heavy atoms can change the masses markedly.", "Values are capped at 50 mₑ. A heavier mass is only rough, and the interpolation's noise can make it far too light.", "The remaining notes are on the crystal's structure and ground state.", "The gap of a halide in r²SCAN is typically 25 to 35% too narrow, by our tests."], "structure": {"cell": {"a": 10.812, "b": 6.785, "c": 11.75}, "sites": [["Ba", "4c", 0.2198, 0.25, 0.0932], ["Bi", "4c", 0.4992, 0.25, 0.7889], ["B", "4c", 0.3446, 0.25, 0.4199], ["F", "4c", 0.104, 0.25, 0.8504], ["F", "4c", 0.3011, 0.25, 0.308], ["F", "4c", 0.3964, 0.25, 0.9311], ["F", "4c", 0.4745, 0.25, 0.4193], ["F", "8d", 0.1036, 0.0379, 0.6416], ["F", "8d", 0.1122, 0.5429, 0.2231], ["F", "8d", 0.1979, 0.5821, 0.9765]], "relaxed_in": "r²SCAN", "starting_structure": "a guess, made by putting other elements into another crystal's structure, and relaxing or resizing it with learned potentials"}, "values": {"electron_mass_mₑ": 2.5, "electron_masses_by_direction_mₑ": {"along c": 2.3, "along a": 2.5, "along b": 2.8}, "electron_density_of_states_mass_mₑ": 2.1, "effective_density_of_conduction_states_at_300_K_per_cm3": 7.8e+19, "conduction_bottom_at": "Γ", "distance_to_the_next_conduction_band_eV": 0.05, "hole_mass_mₑ": "over 50", "hole_masses_by_direction_mₑ": {"along b": 30, "along c": "over 50", "along a": "over 50"}, "hole_density_of_states_mass_mₑ": 18, "effective_density_of_valence_states_at_300_K_per_cm3": 1.8e+21, "valence_top_at": "Γ", "distance_to_the_next_valence_band_eV": 0.0}, "ground_state": {"method": "r²SCAN", "program": "dft", "energy_above_hull_meV_per_atom": 0, "magnetic_order": "none"}, "notes_on_the_results": {"notes": ["Holes, whose edge lies at Γ: 30.2 mₑ along b, 64 along c and 100 along a, with a harmonic mean of 51. Their density-of-states mass, with all bands and valleys, is 17.5 mₑ. At the edge's own wavevector, the next band lies 0.04 eV lower. Among the states within 0.1 eV of the edge, that vertical distance falls to zero."]}, "run_times": {"this_property": ["r²SCAN single point with band energies, 6 runs (52 atoms, 12 k-points): from 12 s (bands at 18 k-points) to 3.5 min (bands at 320 k-points) on 16 vCPUs, summing to 9.4 min.", "BoltzTraP2, band interpolation and Boltzmann transport (52 atoms, 16 bands, 134 irreducible k-points): 7 s on 4 vCPUs (AMD EPYC).", "Together these used 2.5 vCPU-hours."]}}